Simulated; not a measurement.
{"material": "R-3c LaAlO₃(10-14) on Fd-3m La₂Hf₂O₇(110)", "family": "junctions of semiconductors and insulators", "design": {"substrate": "La2Hf2O7", "film": "LaAlO3", "fit": 1}, "method": "One abrupt interface between two stoichiometric slabs in vacuum, at 0 K, with the film strained to the substrate. Indices are on the axes of each space group's standard setting. Each crystal was relaxed beforehand in r²SCAN+rVV10 in VASP. The learned potential PET-MAD ranked its faces and endings, and with D3 chose the arrangement, and but for magnetic metals and some other magnets set the film's thinning and inner displacements and each slab's far face, which DFT holds as they are. r²SCAN+rVV10 in our DFT code (PAW, 480 eV, dipole correction) relaxed up to 6 Å on each side of the interface, and the same atoms of each slab alone, for up to three pairs of endings. The values are those of the pair with the highest work of separation less the cost of its two cuts, which is the potential's less what the bare slabs gain in DFT. Band edges are those of the unstrained bulk crystals in HSE06, plus any spin–orbit shift from r²SCAN in VASP, lined up by the atoms' potentials in each slab's middle, and followed to the interface along any field there.", "check_against_measurements": {"summary": "The valence offsets were compared with published measurements on 103 pairs, whatever face was measured, and the conduction offsets on 40, many of them derived from measured gaps. They were 0.91 and 0.93 eV off (root mean square). Half of the valence offsets were within 0.38 eV, but 19 missed by over 1 eV, and the worst by 3.9 eV. Sorted afterwards, those with a face that is said to be made neutral by a partly filled plane, or with a warning of a field, did no better than predicting no change, and those with a gap of over 6 eV were about 1.2 eV off. The work and the dipole are unchecked. About a fifth of the library was added after this comparison: most of its magnets, ordered alloys and semimetals, every crystal of over 24 atoms, and those with Pr, Nd or a noble gas.", "properties": {"valence offset": {"bar": "missed, with a mean error in a change of 0.92 eV, against a bar of 0.35 and 1.76 for predicting no change", "least_change_taken_as_resolved": "0.95 eV"}, "conduction offset": {"bar": "missed, with a mean error in a change of 0.70 eV, against a bar of 0.35 and 1.42 for predicting no change", "least_change_taken_as_resolved": "0.95 eV"}}}, "known_limit": "Our DFT code often warns that a k-mesh, which is shifted off Γ, lacks the crystal's symmetry. For 107 bulk crystals with that warning, the HSE06 gaps were within 0.1 eV of VASP's. Its effect on the slabs is untested.", "warnings": ["Nothing tests how far the two crystals would react in time, or whether this interface could be grown. Other faces, endings or oxygen contents can give very different values."], "caution": "Some of these results are doubtful; see the notes after them.", "substrate": {"formula": "La2Hf2O7", "space_group": "Fd-3m", "lattice_lengths_A": [10.736, 10.736, 10.736], "face": "(110)", "cells_in_the_ending": 1, "outer_planes_before_relaxing": "O₂, LaHf at 0.3 Å, O₂ at 0.7 Å, La₂Hf₂O₆ at 2.2 Å (the cut goes through a plane of O₄, and leaves it partly filled, with O₂)", "on_the_relaxed_bare_face": "each element's outermost atom lies at a depth of 0.0 Å for O, 0.2 Å for La and 0.3 Å for Hf", "hse06_gap_eV": 5.9, "r2scan_rvv10_gap_without_spin_orbit_coupling_eV": 4.76, "spin_orbit_coupling_included": true, "bare_ionisation_energy_eV": 6.66, "bare_electron_affinity_eV": 0.76}, "film": {"formula": "LaAlO3", "space_group": "R-3c", "lattice_lengths_A": [5.35, 5.35, 13.066], "face": "(10-14)", "cells_in_the_ending": 1, "outer_planes_before_relaxing": "O₂, La₂Al₂O₂ at 1.4 Å, O₄ at 2.7 Å (the cut goes through a plane of O₄, and leaves it partly filled, with O₂)", "on_the_relaxed_bare_face": "each element's outermost atom lies at a depth of 0.0 Å for O, 0.9 Å for La and 1.1 Å for Al", "note": "The lattice lengths are the unstrained crystal's, and the bare levels the strained film's.", "hse06_gap_eV": 5.24, "r2scan_rvv10_gap_without_spin_orbit_coupling_eV": 4.34, "spin_orbit_coupling_included": true, "bare_ionisation_energy_eV": 7.42, "bare_electron_affinity_eV": 2.17}, "fit": "2 cells of LaAlO₃(10-14) on 1 of La₂Hf₂O₇(110), with [20-2-1] along [1-10], in 81.5 Å² and 250 atoms; the film is strained by +0.4% and +0.4% in the plane and −0.1% along its normal", "values": {"valence_offset_eV": -0.15, "conduction_offset_eV": -0.81, "work_of_separation_J_per_m2": 1.05, "shortest_distance_across_A": 2.04, "interface_dipole_eV": 0.61, "alignment": "between types I and II, as the two valence edges are nearly level"}, "standard_errors": {"work_of_separation_J_per_m2": 0.08, "valence_offset_eV": 0.06, "conduction_offset_eV": 0.06, "interface_dipole_eV": 0.02}, "definitions": {"valence_offset_eV": "The film's valence edge less the substrate's.", "conduction_offset_eV": "The film's conduction edge less the substrate's.", "work_of_separation_J_per_m2": "The energy to part the interface into two relaxed slabs, with the film still strained.", "shortest_distance_across_A": "The shortest distance between an atom of the substrate and one of the film.", "interface_dipole_eV": "How far joining raises the film's levels against the substrate's, from where a common vacuum level puts them.", "standard_errors": "Rough allowances for tied endings, a field in a slab, charge in r²SCAN's bands or a semimetal's gap on the k-mesh. They aren't statistical, and leave out the method's own error."}, "search": ["the learned potential PET-MAD, with D3's dispersion, relaxed 32 placings of 3 pairs of endings, and has a work of separation of 1.09 J/m² for this one", "La₂Hf₂O₇ ends, before relaxing and in one cell of its face, in O₂, LaHf at 0.3 Å, O₂ at 0.7 Å, La₂Hf₂O₆ at 2.2 Å (the cut goes through a plane of O₄, and leaves it partly filled, with O₂)", "LaAlO₃ ends, before relaxing and in one cell of its face, in O₂, La₂Al₂O₂ at 1.4 Å, O₄ at 2.7 Å (the cut goes through a plane of O₄, and leaves it partly filled, with O₂)"], "other_endings": ["in the same DFT with LaAlO₃ ending in O₂, La₂Al₂O₂ at 1.3 Å, O₄ at 2.6 Å (the cut goes through a plane of O₄, and leaves it partly filled, with O₂), which ranks 0.00 J/m² behind: valence offset −0.27 eV, conduction offset −0.93 eV, dipole +0.57 eV and work of separation 0.88 J/m², with a bare ionisation energy of 7.51 eV for LaAlO₃ and O–Hf nearest across (its joined cell's furthest atom, of O, moved 0.46 Å)", "in the same DFT with LaAlO₃ ending in another arrangement of the same planes, which ranks 0.13 J/m² behind: valence offset −0.36 eV, conduction offset −1.02 eV, dipole +0.60 eV and work of separation 0.86 J/m², with a bare ionisation energy of 7.62 eV for LaAlO₃ and O–Hf nearest across (its joined cell's furthest atom, of O, moved 0.62 Å)", "another pair of endings ties with the first, in this ranking or in the potential's alone, so its values could have come first"], "bonding": "shortest distance across 2.04 Å (O–Hf, the film's atom first); contacts within 1.17 times their covalent radii and 0.7 Å of both atoms' shortest: O–Hf 1.2 per nm² at 2.04 Å, O–La 1.2 per nm² at 2.27 Å, La–O 2.5 per nm² at 2.40–2.46 Å", "structure": {"cell_A": [[7.592, 0.0, 0.0], [0.0, 10.736, 0.0], [0.0, 0.0, 53.76]], "symbols": "O O La Hf O O La La Hf Hf O O O O O O O O O O La La Hf Hf O O O O La La Hf Hf O O O O O O O O O O La La Hf Hf O O O O La La Hf Hf O O O O O O O O O O La La Hf Hf O O O O La La Hf Hf O O O O O O O O O O La La Hf Hf O O O O La La Hf Hf O O O O O O O O La Hf O O O O La La Al Al O O O O O O La La Al Al O O O O O O La La Al Al O O O O O O La La Al Al O O O O O O La La Al Al O O O O O O La La Al Al O O O O O O La La Al Al O O O O O O La La Al Al O O O O O O La La Al Al O O O O O O La La Al Al O O O O O O La La Al Al O O O O O O La La Al Al O O O O O O La La Al Al O O O O O O La La Al Al O O O O", "substrate_atoms": 110, "positions_from_the_learned_potential_A": [[5.9, 8.11, 7.26], [1.69, 8.11, 7.26], [3.79, 9.57, 7.47], [7.59, 9.23, 7.6], [1.48, 0.01, 7.82], [6.12, 0.01, 7.82], [1.92, 6.7, 9.23], [5.67, 6.7, 9.23], [1.8, 1.2, 9.42], [5.79, 1.2, 9.42], [3.79, 8.3, 9.29], [0.0, 5.51, 9.37], [0.0, 2.12, 9.35], [3.8, 0.72, 9.1], [0.0, 8.55, 9.41], [3.8, 5.18, 9.34], [1.58, 10.7, 10.92], [2.26, 2.7, 10.79], [5.34, 2.7, 10.78], [6.01, 10.7, 10.92], [7.59, 4.04, 11.09], [3.8, 9.26, 11.33], [7.59, 9.32, 11.31], [3.79, 4.1, 11.11], [6.01, 8.07, 11.6], [5.35, 5.36, 11.61], [2.24, 5.36, 11.61], [1.58, 8.07, 11.6], [5.69, 1.34, 13.13], [1.9, 1.34, 13.13], [5.69, 6.71, 13.13], [1.9, 6.71, 13.13], [7.59, 2.68, 13.13], [3.8, 10.74, 13.13], [3.8, 7.57, 13.13], [0.0, 5.85, 13.13], [3.8, 3.16, 13.13], [0.0, 10.26, 13.13], [5.35, 5.37, 14.69], [6.03, 8.05, 14.69], [1.56, 8.05, 14.69], [2.24, 5.37, 14.69], [3.8, 9.39, 15.03], [0.0, 4.03, 15.03], [3.8, 4.03, 15.03], [0.0, 9.39, 15.03], [2.24, 2.68, 15.37], [1.56, 10.74, 15.37], [6.03, 10.74, 15.37], [5.35, 2.68, 15.37], [1.9, 6.71, 16.93], [5.69, 6.71, 16.93], [1.9, 1.34, 16.93], [5.69, 1.34, 16.93], [3.8, 8.05, 16.93], [0.0, 5.37, 16.93], [0.0, 2.2, 16.93], [3.8, 0.48, 16.93], [0.0, 8.53, 16.93], [3.8, 4.89, 16.93], [1.56, 0.0, 18.49], [2.24, 2.68, 18.49], [5.35, 2.68, 18.49], [6.03, 0.0, 18.49], [0.0, 4.03, 18.82], [3.8, 9.39, 18.82], [0.0, 9.39, 18.82], [3.8, 4.03, 18.82], [6.03, 8.05, 19.16], [5.35, 5.37, 19.16], [2.24, 5.37, 19.16], [1.56, 8.05, 19.16], [5.66, 1.43, 20.71], [1.92, 1.43, 20.71], [5.71, 6.66, 20.71], [1.88, 6.66, 20.71], [7.59, 2.72, 20.75], [3.8, 0.02, 20.7], [3.8, 7.56, 20.7], [0.0, 5.85, 20.69], [3.8, 3.19, 20.74], [7.59, 10.26, 20.74], [5.36, 5.36, 22.25], [6.04, 8.05, 22.24], [1.56, 8.06, 22.24], [2.24, 5.37, 22.26], [3.8, 9.21, 22.45], [7.58, 4.05, 22.79], [3.8, 4.11, 22.78], [7.59, 9.32, 22.58], [2.22, 2.73, 23.0], [1.63, 10.7, 22.95], [5.96, 10.7, 22.95], [5.36, 2.72, 23.01], [1.92, 6.72, 24.61], [5.68, 6.72, 24.63], [1.81, 1.27, 24.4], [5.78, 1.25, 24.42], [3.8, 8.24, 24.5], [0.0, 5.51, 24.5], [7.59, 2.17, 24.51], [3.79, 1.07, 24.88], [7.59, 8.5, 24.48], [3.8, 5.18, 24.52], [1.48, 10.73, 25.95], [6.09, 10.71, 25.96], [3.75, 9.72, 26.28], [0.0, 9.31, 26.36], [5.93, 7.98, 26.78], [1.71, 8.03, 26.74], [3.78, 9.14, 46.5], [0.01, 9.16, 46.45], [5.69, 8.21, 45.54], [1.9, 8.18, 45.5], [3.78, 10.63, 45.41], [0.01, 10.66, 45.38], [5.68, 0.13, 45.53], [1.91, 0.25, 45.57], [7.55, 1.5, 44.33], [3.72, 9.54, 43.99], [3.84, 1.44, 44.24], [0.07, 9.61, 43.91], [1.91, 0.09, 42.76], [5.67, 0.09, 42.8], [0.0, 8.11, 42.8], [3.79, 8.12, 42.8], [1.9, 2.63, 42.79], [5.69, 8.2, 42.81], [3.71, 9.46, 41.45], [7.51, 1.3, 41.57], [0.09, 9.34, 41.34], [3.88, 1.42, 41.46], [5.69, 8.11, 40.13], [1.9, 8.12, 40.13], [3.8, 0.06, 40.13], [0.0, 0.06, 40.13], [5.7, 10.67, 40.14], [1.9, 0.19, 40.12], [7.5, 1.48, 38.88], [3.72, 9.38, 38.87], [3.91, 1.33, 38.72], [0.09, 9.53, 38.72], [1.9, 0.06, 37.46], [5.7, 0.06, 37.46], [0.01, 8.12, 37.46], [3.81, 8.12, 37.46], [1.91, 2.62, 37.47], [5.7, 8.25, 37.45], [3.71, 9.54, 36.21], [7.52, 1.33, 36.21], [0.12, 9.38, 36.06], [3.89, 1.48, 36.05], [5.71, 8.11, 34.8], [1.91, 8.12, 34.8], [3.81, 0.06, 34.8], [0.02, 0.06, 34.8], [5.71, 10.67, 34.81], [1.91, 0.19, 34.78], [7.52, 1.41, 33.47], [3.75, 9.32, 33.6], [3.9, 1.3, 33.36], [0.09, 9.46, 33.47], [1.9, 0.09, 32.2], [5.73, 0.06, 32.17], [0.02, 2.77, 32.14], [3.82, 2.76, 32.14], [1.92, 2.65, 32.16], [5.71, 8.18, 32.1], [3.73, 9.64, 31.07], [7.58, 1.49, 30.71], [0.12, 9.54, 30.93], [3.86, 1.56, 30.64], [5.72, 2.83, 29.36], [1.92, 2.82, 29.4], [3.81, 10.73, 29.68], [0.04, 0.0, 29.63], [5.7, 0.17, 29.49], [1.93, 0.3, 29.41], [3.8, 9.33, 28.5], [0.03, 9.44, 28.38], [3.78, 3.77, 46.5], [0.01, 3.79, 46.45], [5.69, 2.84, 45.54], [1.9, 2.81, 45.5], [3.78, 5.27, 45.41], [0.01, 5.29, 45.38], [5.68, 5.5, 45.53], [1.91, 5.62, 45.57], [7.55, 6.87, 44.33], [3.72, 4.17, 43.99], [3.84, 6.81, 44.24], [0.07, 4.24, 43.91], [1.91, 5.46, 42.76], [5.67, 5.46, 42.8], [0.0, 2.74, 42.8], [3.79, 2.75, 42.8], [1.9, 8.0, 42.79], [5.69, 2.83, 42.81], [3.71, 4.09, 41.45], [7.51, 6.67, 41.57], [0.09, 3.97, 41.34], [3.88, 6.78, 41.46], [5.69, 2.75, 40.13], [1.9, 2.75, 40.13], [3.8, 5.43, 40.13], [0.0, 5.43, 40.13], [5.7, 5.3, 40.14], [1.9, 5.56, 40.12], [7.5, 6.85, 38.88], [3.72, 4.02, 38.87], [3.91, 6.7, 38.72], [0.09, 4.16, 38.72], [1.9, 5.43, 37.46], [5.7, 5.43, 37.46], [0.01, 2.75, 37.46], [3.81, 2.75, 37.46], [1.91, 7.99, 37.47], [5.7, 2.88, 37.45], [3.71, 4.17, 36.21], [7.52, 6.7, 36.21], [0.12, 4.01, 36.06], [3.89, 6.85, 36.05], [5.71, 2.75, 34.8], [1.91, 2.75, 34.8], [3.81, 5.43, 34.8], [0.02, 5.43, 34.8], [5.71, 5.3, 34.81], [1.91, 5.56, 34.78], [7.52, 6.77, 33.43], [3.74, 3.97, 33.6], [3.9, 6.65, 33.32], [0.09, 4.09, 33.49], [1.9, 5.46, 32.18], [5.74, 5.46, 32.13], [0.03, 8.13, 32.09], [3.81, 8.11, 32.1], [1.92, 7.97, 32.15], [5.71, 2.84, 32.12], [3.75, 4.28, 31.04], [7.58, 6.87, 30.56], [0.1, 4.2, 30.96], [3.85, 6.95, 30.46], [5.74, 8.11, 29.21], [1.89, 8.1, 29.25], [3.8, 5.28, 29.54], [0.03, 5.25, 29.51], [5.72, 5.46, 29.43], [1.91, 5.57, 29.36], [3.81, 3.78, 28.47], [0.03, 3.77, 28.42]], "relaxed_positions_A": [[5.9, 8.11, 7.26], [1.69, 8.11, 7.26], [3.79, 9.57, 7.47], [7.59, 9.23, 7.6], [1.48, 0.01, 7.82], [6.12, 0.01, 7.82], [1.92, 6.7, 9.23], [5.67, 6.7, 9.23], [1.8, 1.2, 9.42], [5.79, 1.2, 9.42], [3.79, 8.3, 9.29], [0.0, 5.51, 9.37], [0.0, 2.12, 9.35], [3.8, 0.72, 9.1], [0.0, 8.55, 9.41], [3.8, 5.18, 9.34], [1.58, 10.7, 10.92], [2.26, 2.7, 10.79], [5.34, 2.7, 10.78], [6.01, 10.7, 10.92], [7.59, 4.04, 11.09], [3.8, 9.26, 11.33], [7.59, 9.32, 11.31], [3.79, 4.1, 11.11], [6.01, 8.07, 11.6], [5.35, 5.36, 11.61], [2.24, 5.36, 11.61], [1.58, 8.07, 11.6], [5.69, 1.34, 13.13], [1.9, 1.34, 13.13], [5.69, 6.71, 13.13], [1.9, 6.71, 13.13], [7.59, 2.68, 13.13], [3.8, 10.74, 13.13], [3.8, 7.57, 13.13], [0.0, 5.85, 13.13], [3.8, 3.16, 13.13], [0.0, 10.26, 13.13], [5.35, 5.37, 14.69], [6.03, 8.05, 14.69], [1.56, 8.05, 14.69], [2.24, 5.37, 14.69], [3.8, 9.39, 15.03], [0.0, 4.03, 15.03], [3.8, 4.03, 15.03], [0.0, 9.39, 15.03], [2.24, 2.68, 15.37], [1.56, 10.74, 15.37], [6.03, 10.74, 15.37], [5.35, 2.68, 15.37], [1.9, 6.71, 16.93], [5.69, 6.71, 16.93], [1.9, 1.34, 16.93], [5.69, 1.34, 16.93], [3.8, 8.05, 16.93], [0.0, 5.37, 16.93], [0.0, 2.2, 16.93], [3.8, 0.48, 16.93], [0.0, 8.53, 16.93], [3.8, 4.89, 16.93], [1.56, 0.0, 18.49], [2.24, 2.68, 18.49], [5.35, 2.68, 18.49], [6.03, 0.0, 18.49], [0.0, 4.03, 18.82], [3.8, 9.39, 18.82], [0.0, 9.39, 18.82], [3.8, 4.03, 18.82], [6.03, 8.05, 19.16], [5.35, 5.37, 19.16], [2.24, 5.37, 19.16], [1.56, 8.05, 19.16], [5.67, 1.42, 20.71], [1.92, 1.42, 20.71], [5.71, 6.66, 20.71], [1.88, 6.66, 20.71], [7.59, 2.71, 20.75], [3.8, 0.02, 20.71], [3.8, 7.55, 20.7], [0.0, 5.85, 20.69], [3.8, 3.19, 20.75], [7.59, 10.25, 20.75], [5.36, 5.36, 22.27], [6.04, 8.04, 22.25], [1.56, 8.05, 22.25], [2.24, 5.37, 22.27], [3.8, 9.19, 22.46], [7.59, 4.05, 22.78], [3.8, 4.11, 22.77], [7.59, 9.31, 22.59], [2.22, 2.72, 23.0], [1.63, 10.7, 22.96], [5.96, 10.69, 22.96], [5.37, 2.71, 23.0], [1.92, 6.69, 24.64], [5.68, 6.69, 24.64], [1.81, 1.27, 24.4], [5.78, 1.26, 24.41], [3.8, 8.22, 24.52], [0.0, 5.48, 24.52], [7.59, 2.16, 24.53], [3.79, 1.08, 24.89], [7.59, 8.48, 24.49], [3.8, 5.15, 24.53], [1.48, 10.71, 25.93], [6.1, 10.7, 25.95], [3.76, 9.72, 26.27], [0.01, 9.31, 26.35], [5.92, 7.99, 26.81], [1.71, 8.02, 26.78], [3.78, 9.18, 46.52], [0.01, 9.2, 46.47], [5.68, 8.24, 45.56], [1.9, 8.22, 45.52], [3.78, 10.67, 45.43], [0.01, 10.69, 45.4], [5.68, 0.16, 45.54], [1.9, 0.29, 45.59], [7.54, 1.54, 44.35], [3.72, 9.57, 44.0], [3.84, 1.48, 44.26], [0.07, 9.64, 43.93], [1.91, 0.13, 42.78], [5.67, 0.13, 42.82], [0.0, 8.15, 42.82], [3.79, 8.16, 42.82], [1.89, 2.67, 42.81], [5.69, 8.24, 42.83], [3.71, 9.5, 41.47], [7.51, 1.34, 41.59], [0.08, 9.37, 41.35], [3.87, 1.45, 41.48], [5.69, 8.15, 40.15], [1.9, 8.15, 40.15], [3.8, 0.1, 40.15], [0.0, 0.1, 40.15], [5.7, 10.71, 40.16], [1.9, 0.23, 40.14], [7.5, 1.52, 38.89], [3.72, 9.42, 38.89], [3.9, 1.37, 38.74], [0.09, 9.57, 38.74], [1.9, 0.1, 37.48], [5.7, 0.1, 37.48], [0.01, 8.15, 37.48], [3.8, 8.15, 37.48], [1.91, 2.66, 37.49], [5.7, 8.28, 37.47], [3.71, 9.57, 36.22], [7.52, 1.37, 36.22], [0.11, 9.42, 36.07], [3.89, 1.52, 36.07], [5.71, 8.15, 34.81], [1.91, 8.15, 34.81], [3.81, 0.1, 34.81], [0.01, 0.1, 34.81], [5.71, 10.71, 34.82], [1.91, 0.23, 34.8], [7.52, 1.45, 33.48], [3.74, 9.36, 33.62], [3.91, 1.33, 33.37], [0.09, 9.5, 33.48], [1.9, 0.13, 32.21], [5.73, 0.1, 32.17], [0.02, 2.81, 32.15], [3.82, 2.79, 32.15], [1.92, 2.68, 32.17], [5.71, 8.22, 32.11], [3.73, 9.68, 31.08], [7.57, 1.52, 30.71], [0.11, 9.58, 30.93], [3.86, 1.6, 30.65], [5.72, 2.86, 29.38], [1.92, 2.86, 29.42], [3.8, 10.77, 29.69], [0.03, 0.04, 29.63], [5.7, 0.22, 29.49], [1.93, 0.35, 29.43], [3.8, 9.37, 28.51], [0.03, 9.49, 28.38], [3.78, 3.81, 46.52], [0.01, 3.83, 46.47], [5.68, 2.88, 45.56], [1.9, 2.85, 45.52], [3.78, 5.3, 45.43], [0.01, 5.32, 45.4], [5.68, 5.53, 45.54], [1.9, 5.65, 45.59], [7.54, 6.91, 44.35], [3.72, 4.2, 44.0], [3.84, 6.85, 44.26], [0.07, 4.28, 43.93], [1.91, 5.5, 42.78], [5.67, 5.5, 42.82], [0.0, 2.78, 42.82], [3.79, 2.79, 42.82], [1.89, 8.03, 42.81], [5.69, 2.87, 42.83], [3.71, 4.13, 41.47], [7.51, 6.71, 41.59], [0.08, 4.01, 41.35], [3.87, 6.82, 41.48], [5.69, 2.78, 40.15], [1.9, 2.78, 40.15], [3.8, 5.47, 40.15], [0.0, 5.47, 40.15], [5.7, 5.34, 40.16], [1.9, 5.6, 40.14], [7.5, 6.89, 38.89], [3.72, 4.05, 38.89], [3.9, 6.74, 38.74], [0.09, 4.2, 38.74], [1.9, 5.47, 37.48], [5.7, 5.47, 37.48], [0.01, 2.78, 37.48], [3.8, 2.79, 37.48], [1.91, 8.02, 37.49], [5.7, 2.91, 37.47], [3.71, 4.2, 36.22], [7.52, 6.74, 36.22], [0.11, 4.05, 36.07], [3.89, 6.88, 36.07], [5.71, 2.78, 34.81], [1.91, 2.78, 34.81], [3.81, 5.47, 34.81], [0.01, 5.47, 34.81], [5.71, 5.34, 34.82], [1.91, 5.6, 34.8], [7.52, 6.8, 33.44], [3.74, 4.0, 33.61], [3.9, 6.69, 33.33], [0.09, 4.13, 33.5], [1.9, 5.5, 32.18], [5.73, 5.5, 32.13], [0.02, 8.17, 32.1], [3.81, 8.15, 32.11], [1.92, 8.01, 32.16], [5.71, 2.89, 32.13], [3.74, 4.31, 31.04], [7.58, 6.9, 30.56], [0.1, 4.23, 30.96], [3.85, 6.98, 30.47], [5.74, 8.14, 29.2], [1.89, 8.12, 29.24], [3.8, 5.31, 29.54], [0.03, 5.29, 29.51], [5.72, 5.5, 29.43], [1.91, 5.6, 29.37], [3.81, 3.82, 28.48], [0.03, 3.81, 28.43]], "largest_force_eV_per_A": 0.048}, "notes_on_the_results": {"warnings": ["La₂Hf₂O₇'s bare levels, and so the dipole, are those of its partly filled plane, and may be far from a real surface's. So may the line-up, where the crystals hardly bond.", "LaAlO₃'s bare levels, and so the dipole, are those of its partly filled plane, and may be far from a real surface's. So may the line-up, where the crystals hardly bond."]}, "run_times": ["structure search with the learned potential PET-MAD and D3 (250 atoms): 844 s on 16 vCPUs (AMD EPYC).", "r²SCAN+rVV10 potentials and edges of a bulk crystal in our DFT code, 2 runs (10 to 22 atoms): 9 s each on 16 vCPUs (AMD EPYC, Intel Xeon).", "HSE06 band edges of a bulk crystal in our DFT code (22 atoms): 20 s on 60 vCPUs (AMD EPYC).", "HSE06 band edges of a bulk crystal in our DFT code (10 atoms): 6 s on 16 vCPUs (AMD EPYC).", "r²SCAN+rVV10 relaxation of a slab in our DFT code, 7 runs (110 to 250 atoms): 82 to 974 s each on 16 vCPUs (AMD EPYC, Intel Xeon).", "r²SCAN+rVV10 single point of a slab in our DFT code, 7 runs (110 to 250 atoms): 63 to 406 s each on 16 vCPUs (AMD EPYC)."]}